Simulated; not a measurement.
{"formula": "Ba2Bi2O7", "space_group": "Imma", "property": "surface energy and band edges", "of": {"face": "(1 2 1)", "terminations": ["O, with Ba3BiO2 at 0.41 Å beneath it as cut", "O, with O at 0.90 Å and O at 1.09 Å beneath it as cut"]}, "method": {"name": "r²SCAN on a slab", "program": "dft"}, "notes": ["The cut parts a slightly buckled plane of atoms, and a face that ends in the whole plane can have very different values.", "The cut breaks 12.1 Ba–O (2.54 to 3.02 Å) and 6.6 Bi–O (2.03 to 2.17 Å) bonds per nm², for the two new faces together.", "The slab's two sides differ, so its energy and stress are their means, and any pair of numbers is in the order of the terminations.", "The slab is bare and stoichiometric. A learned potential (PET-OMat) chose its cut.", "The values leave out spin–orbit coupling."], "caution": "Some of these results are doubtful; see the notes after them.", "values": {"mean_surface_energy_J_per_m2": null, "ionisation_energy_eV": null, "electron_affinity_eV": null}, "structure": {"cell": {"a": 8.011, "b": 11.038, "c": 8.175}, "sites": [["Ba", "4a", 0, 0, 0], ["Ba", "4c", 0.25, 0.25, 0.25], ["Bi", "4b", 0, 0, 0.5], ["Bi", "4d", 0.25, 0.25, 0.75], ["O", "4e", 0, 0.25, 0.8512], ["O", "8h", 0, 0.0915, 0.2851], ["O", "16j", 0.204, 0.1192, 0.5673]], "relaxed_in": "r²SCAN", "starting_structure": "a guess, made by putting other elements into another crystal's structure, and relaxing or resizing it with learned potentials", "slab": {"atoms": 110, "thickness_A": 19.9, "surface_cell": {"a": 7.95, "b": 11.45, "gamma": 89.2}}}, "ground_state": {"method": "r²SCAN", "program": "dft", "energy_above_hull_meV_per_atom": 0, "magnetic_order": "none"}, "notes_on_the_results": {"notes": ["As cut, the slab has an electric field inside, from a polar cut or from charge that passes between its sides, and it wasn't relaxed. Another termination of this face needn't have one. Such a field tilts a slab's levels, and makes its energy depend on its thickness. So its figures are unreliable, and none is given as a value.", "The remaining notes are on the crystal's structure and ground state.", "At its size, the gap in r²SCAN is typically 20 to 40% too narrow, by our tests, and can be under half the real one."], "on_the_method": {"known_error": "None applies, since it gives no value."}}, "run_times": {"this_property": ["The learned potential PET-OMat, first guess at the structure, which DFT may not use (22 atoms): 13 s on 4 vCPUs (Intel Xeon).", "The learned potential PET-OMat, screening and relaxations of candidate slabs, 5 runs (at most 128 atoms): from 92 s (1 face) to 9.1 min (12 faces) on 16 vCPUs, summing to 18 min.", "r²SCAN single point, 25 runs: from 32 s (44 atoms, 48 k-points) to 12 min (132 atoms, 28 k-points, cell with vacuum) on 16 vCPUs (AMD EPYC), summing to 84 min.", "r²SCAN single point, 5 runs (22 atoms): from 31 s (96 k-points) to 46 s (108 k-points) on 4 vCPUs (AMD EPYC), summing to 3.1 min.", "r²SCAN relaxation in a fixed cell, 3 runs (cell with vacuum): from 66 s (66 atoms, 6 k-points, 7 steps) to 8.5 min (110 atoms, 20 k-points, 9 steps) on 16 vCPUs, summing to 13 min.", "r²SCAN single point with band energies (110 atoms, 35 k-points, bands at 14 k-points, cell with vacuum): 6.8 min on 16 vCPUs (AMD EPYC).", "r²SCAN single point with band energies, 2 runs (22 atoms, bands at 1 k-point): 16 s (48 k-points) and 22 s (4×4×4 k-mesh) on 4 vCPUs (AMD EPYC).", "HSE06 single point with band energies (22 atoms, 48 k-points, bands at 3 k-points): 60 s on 16 vCPUs (AMD EPYC).", "Together these used 33 vCPU-hours.", "These runs were for 8 cuts of its faces together."]}}